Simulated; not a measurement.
{"material": "R3m GeTe(11-20) on C2/m As₂Te₃(201)", "family": "junctions of semiconductors and insulators", "design": {"substrate": "As2Te3", "film": "GeTe", "fit": 1}, "method": "One abrupt interface between two stoichiometric slabs in vacuum, at 0 K, with the film strained to the substrate. Indices are on the axes of each space group's standard setting. Each crystal was relaxed beforehand in r²SCAN+rVV10 in VASP. The learned potential PET-MAD ranked its faces and endings, and with D3 chose the arrangement, and but for magnetic metals and some other magnets set the film's thinning and inner displacements and each slab's far face, which DFT holds as they are. r²SCAN+rVV10 in our DFT code (PAW, 480 eV, dipole correction) relaxed up to 6 Å on each side of the interface, and the same atoms of each slab alone, for up to three pairs of endings. The values are those of the pair with the highest work of separation less the cost of its two cuts, which is the potential's less what the bare slabs gain in DFT. Band edges are those of the unstrained bulk crystals in HSE06, plus any spin–orbit shift, lined up by the atoms' potentials in each slab's middle, and followed to the interface along any field there. The spin–orbit shifts of As₂Te₃ and GeTe are HSE06's own, on that build. They're how far the whole zone's edges move, against the mean potential, when the coupling is turned on.", "check_against_measurements": {"summary": "The valence offsets were compared with published measurements on 103 pairs, whatever face was measured, and the conduction offsets on 40, many of them derived from measured gaps. They were 0.91 and 0.93 eV off (root mean square). Half of the valence offsets were within 0.38 eV, but 19 missed by over 1 eV, and the worst by 3.9 eV. Sorted afterwards, those with a face that is said to be made neutral by a partly filled plane, or with a warning of a field, did no better than predicting no change, and those with a gap of over 6 eV were about 1.2 eV off. The work and the dipole are unchecked. About a fifth of the library was added after this comparison: most of its magnets, ordered alloys and semimetals, every crystal of over 24 atoms, and those with Pr, Nd or a noble gas.", "properties": {"valence offset": {"bar": "missed, with a mean error in a change of 0.92 eV, against a bar of 0.35 and 1.76 for predicting no change", "least_change_taken_as_resolved": "0.95 eV"}, "conduction offset": {"bar": "missed, with a mean error in a change of 0.70 eV, against a bar of 0.35 and 1.42 for predicting no change", "least_change_taken_as_resolved": "0.95 eV"}}}, "known_limit": "Our DFT code often warns that a k-mesh, which is shifted off Γ, lacks the crystal's symmetry. For 107 bulk crystals with that warning, the HSE06 gaps were within 0.1 eV of VASP's. Its effect on the slabs is untested.", "warnings": ["Nothing tests how far the two crystals would react in time, or whether this interface could be grown. Other faces, endings or oxygen contents can give very different values."], "caution": "Some of these results are doubtful; see the notes after them.", "substrate": {"formula": "As2Te3", "space_group": "C2/m", "lattice_lengths_A": [14.653, 4.022, 10.022], "face": "(201)", "cells_in_the_ending": 1, "outer_planes_before_relaxing": "Te, Te at 0.6 Å, AsTe at 1.3 Å, As at 1.9 Å", "on_the_relaxed_bare_face": "each element's outermost atom lies at a depth of 0.0 Å for Te and 1.4 Å for As", "hse06_gap_eV": 0.58, "r2scan_rvv10_gap_without_spin_orbit_coupling_eV": 0.57, "spin_orbit_coupling_included": true, "bare_ionisation_energy_eV": 4.92, "bare_electron_affinity_eV": 4.33}, "film": {"formula": "GeTe", "space_group": "R3m", "lattice_lengths_A": [4.177, 4.177, 10.751], "face": "(11-20)", "cells_in_the_ending": 1, "outer_planes_before_relaxing": "GeTe, GeTe at 2.1 Å", "on_the_relaxed_bare_face": "each element's outermost atom lies at a depth of 0.0 Å for Te and 0.2 Å for Ge", "note": "The lattice lengths are the unstrained crystal's, and the bare levels the strained film's.", "hse06_gap_eV": 0.6, "r2scan_rvv10_gap_without_spin_orbit_coupling_eV": 0.55, "spin_orbit_coupling_included": true, "bare_ionisation_energy_eV": 4.65, "bare_electron_affinity_eV": 4.05}, "fit": "6 cells of GeTe(11-20) on 3 of As₂Te₃(201), with [2-201] along [010], in 155.4 Å² and 252 atoms; the film is strained by +2.4% and −2.4% in the plane and +0.1% along its normal", "values": {"valence_offset_eV": 0.52, "conduction_offset_eV": 0.54, "work_of_separation_J_per_m2": 0.34, "shortest_distance_across_A": 2.94, "interface_dipole_eV": 0.26, "alignment": "staggered (type II), with the lower conduction edge in As₂Te₃ and the higher valence edge in GeTe"}, "standard_errors": {}, "definitions": {"valence_offset_eV": "The film's valence edge less the substrate's.", "conduction_offset_eV": "The film's conduction edge less the substrate's.", "work_of_separation_J_per_m2": "The energy to part the interface into two relaxed slabs, with the film still strained.", "shortest_distance_across_A": "The shortest distance between an atom of the substrate and one of the film.", "interface_dipole_eV": "How far joining raises the film's levels against the substrate's, from where a common vacuum level puts them."}, "search": ["the learned potential PET-MAD, with D3's dispersion, relaxed 32 placings, and has a work of separation of 0.35 J/m² for this one", "As₂Te₃ ends, before relaxing and in one cell of its face, in Te, Te at 0.6 Å, AsTe at 1.3 Å, As at 1.9 Å", "GeTe ends, before relaxing and in one cell of its face, in GeTe, GeTe at 2.1 Å"], "other_endings": [], "bonding": "shortest distance across 2.94 Å (Ge–Te, the film's atom first); contacts within 1.17 times their covalent radii and 0.7 Å of both atoms' shortest: Ge–Te 0.6 per nm² at 2.94 Å", "structure": {"cell_A": [[-12.065, 0.0, 0.0], [-6.032, -12.884, 0.0], [0.0, 0.0, 60.48]], "symbols": "Te Te As Te As As Te As Te Te Te Te As Te As As Te As Te Te Te Te As Te As As Te As Te Te Te Te As Te As As Te As Te Te Te Te As Te As As Te As Te Te Te Te As Te As As Te As Te Te Te Te As Te As As Te As Te Te Te Te As Te As As Te As Te Te Te Te As Te As As Te As Te Te Te Te As Te As As Te As Te Te Te Te As Te As As Te As Te Te Te Te As Te As As Te As Te Te Ge Te Ge Te Ge Te Ge Te Ge Te Ge Te Ge Te Ge Te Ge Te Ge Te Ge Te Ge Te Ge Te Ge Te Ge Te Ge Te Ge Te Ge Te Ge Te Ge Te Ge Te Ge Te Ge Te Ge Te Ge Te Ge Te Ge Te Ge Te Ge Te Ge Te Ge Te Ge Te Ge Te Ge Te Ge Te Ge Te Ge Te Ge Te Ge Te Ge Te Ge Te Ge Te Ge Te Ge Te Ge Te Ge Te Ge Te Ge Te Ge Te Ge Te Ge Te Ge Te Ge Te Ge Te Ge Te Ge Te Ge Te Ge Te Ge Te Ge Te Ge Te Ge Te Ge Te Ge Te Ge Te Ge Te", "substrate_atoms": 120, "positions_from_the_learned_potential_A": [[-14.07, -12.17, 7.91], [-12.06, -8.79, 8.47], [-12.05, -1.55, 9.22], [-14.08, -5.15, 9.17], [-12.07, -11.18, 9.76], [-14.08, -8.05, 10.35], [-2.0, -1.14, 10.96], [-12.06, -4.76, 10.95], [-14.07, -10.43, 11.65], [-12.06, -7.06, 12.24], [-2.01, -3.83, 13.56], [-12.06, -0.46, 14.2], [-14.08, -6.16, 14.8], [-12.06, -9.83, 14.95], [-12.06, -2.9, 15.48], [-12.06, -12.61, 16.05], [-12.06, -5.69, 16.59], [-14.08, -9.36, 16.74], [-2.01, -2.17, 17.33], [-14.08, -11.69, 17.97], [-12.06, -8.46, 19.24], [-14.08, -5.09, 19.89], [-12.06, -10.79, 20.48], [-12.06, -1.57, 20.63], [-14.08, -7.53, 21.16], [-12.06, -4.36, 21.73], [-14.08, -10.32, 22.27], [-2.01, -1.1, 22.42], [-12.06, -6.8, 23.01], [-2.01, -3.43, 23.66], [-12.1, -0.24, 25.01], [-12.14, -9.75, 25.6], [-12.07, -2.54, 26.3], [-14.08, -6.16, 26.19], [-12.11, -12.17, 26.91], [-14.04, -8.98, 27.43], [-2.05, -2.16, 28.06], [-12.0, -5.6, 27.83], [-14.13, -11.41, 28.74], [-11.96, -7.81, 29.24], [-10.05, -12.17, 7.91], [-8.04, -8.79, 8.47], [-8.03, -1.55, 9.22], [-10.06, -5.15, 9.17], [-8.04, -11.18, 9.76], [-10.06, -8.05, 10.35], [-10.04, -1.14, 10.96], [-8.04, -4.76, 10.95], [-10.05, -10.43, 11.65], [-8.04, -7.06, 12.24], [-10.05, -3.83, 13.56], [-8.04, -0.46, 14.2], [-10.05, -6.16, 14.8], [-8.04, -9.83, 14.95], [-8.04, -2.9, 15.48], [-8.04, -12.61, 16.05], [-8.04, -5.69, 16.59], [-10.05, -9.36, 16.74], [-10.05, -2.17, 17.33], [-10.05, -11.69, 17.97], [-8.04, -8.46, 19.24], [-10.05, -5.09, 19.89], [-8.04, -10.79, 20.48], [-8.04, -1.57, 20.63], [-10.05, -7.53, 21.16], [-8.04, -4.36, 21.73], [-10.05, -10.32, 22.27], [-10.05, -1.1, 22.42], [-8.04, -6.8, 23.01], [-10.05, -3.43, 23.66], [-8.01, -0.24, 25.0], [-7.97, -9.76, 25.6], [-8.05, -2.54, 26.28], [-10.04, -6.17, 26.1], [-8.01, -12.17, 26.87], [-10.05, -8.96, 27.49], [-10.06, -2.1, 28.1], [-8.1, -5.63, 27.88], [-10.07, -11.35, 28.84], [-8.12, -7.88, 29.24], [-6.03, -12.17, 7.91], [-16.08, -8.79, 8.47], [-4.01, -1.55, 9.22], [-6.04, -5.15, 9.17], [-16.09, -11.18, 9.76], [-6.04, -8.05, 10.35], [-6.02, -1.14, 10.96], [-4.02, -4.76, 10.95], [-6.03, -10.43, 11.65], [-4.02, -7.06, 12.24], [-6.03, -3.83, 13.56], [-4.02, -0.46, 14.2], [-6.03, -6.16, 14.8], [-16.09, -9.83, 14.95], [-4.02, -2.9, 15.48], [-16.09, -12.61, 16.05], [-4.02, -5.69, 16.59], [-6.03, -9.36, 16.74], [-6.03, -2.17, 17.33], [-6.03, -11.69, 17.97], [-4.02, -8.46, 19.24], [-6.03, -5.09, 19.89], [-16.09, -10.79, 20.48], [-4.02, -1.57, 20.63], [-6.03, -7.53, 21.16], [-4.02, -4.36, 21.73], [-6.03, -10.32, 22.27], [-6.03, -1.1, 22.42], [-4.02, -6.8, 23.01], [-6.03, -3.43, 23.66], [-4.02, -0.19, 25.0], [-16.08, -9.7, 25.6], [-4.01, -2.53, 26.23], [-6.05, -6.15, 26.2], [-16.08, -12.11, 26.89], [-6.08, -8.96, 27.48], [-6.0, -2.15, 28.04], [-4.04, -5.59, 27.88], [-5.97, -11.41, 28.73], [-4.03, -7.76, 29.41], [-4.15, -1.15, 52.31], [-0.83, -1.16, 52.57], [-7.05, -11.98, 50.69], [-9.91, -11.85, 50.5], [-4.17, -1.34, 48.2], [-0.86, -1.18, 48.29], [-7.03, -12.19, 46.23], [-9.95, -11.91, 46.23], [-4.02, -1.45, 44.14], [-0.9, -1.17, 44.14], [-7.03, -12.19, 42.04], [-9.95, -11.91, 42.05], [-4.02, -1.45, 39.95], [-0.9, -1.17, 39.95], [-7.03, -12.19, 37.86], [-9.95, -11.91, 37.86], [-4.13, -1.41, 35.79], [-0.87, -1.21, 35.85], [-7.09, -12.06, 33.55], [-9.94, -11.91, 33.55], [-4.2, -1.17, 31.7], [-0.87, -1.14, 31.59], [-10.19, -1.15, 52.31], [-6.86, -1.16, 52.57], [-13.08, -11.98, 50.69], [-15.94, -11.85, 50.5], [-10.2, -1.34, 48.2], [-6.9, -1.18, 48.29], [-13.07, -12.19, 46.23], [-15.98, -11.91, 46.23], [-10.05, -1.45, 44.14], [-6.93, -1.17, 44.14], [-13.07, -12.19, 42.04], [-15.98, -11.91, 42.05], [-10.05, -1.45, 39.95], [-6.93, -1.17, 39.95], [-13.07, -12.19, 37.86], [-15.98, -11.91, 37.86], [-10.19, -1.39, 35.83], [-6.89, -1.22, 35.85], [-13.13, -12.07, 33.57], [-15.98, -11.95, 33.61], [-10.22, -1.17, 31.69], [-6.91, -1.13, 31.58], [-4.15, -5.44, 52.31], [-12.89, -5.45, 52.57], [-13.08, -3.39, 50.69], [-3.87, -3.26, 50.5], [-4.17, -5.64, 48.2], [-12.93, -5.47, 48.29], [-13.07, -3.6, 46.23], [-3.91, -3.32, 46.23], [-4.02, -5.75, 44.14], [-12.96, -5.46, 44.14], [-13.07, -3.6, 42.04], [-3.91, -3.32, 42.05], [-4.02, -5.75, 39.95], [-12.96, -5.46, 39.95], [-13.07, -3.6, 37.86], [-3.91, -3.32, 37.86], [-4.17, -5.64, 35.85], [-12.93, -5.47, 35.81], [-13.15, -3.36, 33.46], [-3.91, -3.22, 33.58], [-4.19, -5.72, 31.53], [-13.01, -5.37, 31.6], [-10.19, -5.44, 52.31], [-6.86, -5.45, 52.57], [-7.05, -3.39, 50.69], [-9.91, -3.26, 50.5], [-10.2, -5.64, 48.2], [-6.9, -5.47, 48.29], [-7.03, -3.6, 46.23], [-9.95, -3.32, 46.23], [-10.05, -5.75, 44.14], [-6.93, -5.46, 44.14], [-7.03, -3.6, 42.04], [-9.95, -3.32, 42.05], [-10.05, -5.75, 39.95], [-6.93, -5.46, 39.95], [-7.03, -3.6, 37.86], [-9.95, -3.32, 37.86], [-10.2, -5.67, 35.81], [-6.9, -5.46, 35.81], [-7.04, -3.39, 33.4], [-9.93, -3.29, 33.48], [-10.3, -5.51, 31.62], [-6.9, -5.44, 31.54], [-10.19, -9.74, 52.31], [-6.86, -9.75, 52.57], [-7.05, -7.69, 50.69], [-9.91, -7.55, 50.5], [-10.2, -9.93, 48.2], [-6.9, -9.77, 48.29], [-7.03, -7.89, 46.23], [-9.95, -7.61, 46.23], [-10.05, -10.04, 44.14], [-6.93, -9.76, 44.14], [-7.03, -7.89, 42.04], [-9.95, -7.61, 42.05], [-10.05, -10.04, 39.95], [-6.93, -9.76, 39.95], [-7.03, -7.89, 37.86], [-9.95, -7.61, 37.86], [-10.2, -9.95, 35.88], [-6.91, -9.77, 35.82], [-7.12, -7.64, 33.51], [-9.96, -7.52, 33.54], [-10.27, -9.85, 31.65], [-6.96, -9.81, 31.78], [-16.22, -9.74, 52.31], [-12.89, -9.75, 52.57], [-13.08, -7.69, 50.69], [-3.87, -7.55, 50.5], [-16.24, -9.93, 48.2], [-12.93, -9.77, 48.29], [-13.07, -7.89, 46.23], [-3.91, -7.61, 46.23], [-16.08, -10.04, 44.14], [-12.96, -9.76, 44.14], [-13.07, -7.89, 42.04], [-3.91, -7.61, 42.05], [-16.08, -10.04, 39.95], [-12.96, -9.76, 39.95], [-13.07, -7.89, 37.86], [-3.91, -7.61, 37.86], [-16.24, -9.96, 35.87], [-12.94, -9.76, 35.81], [-13.11, -7.69, 33.51], [-3.91, -7.62, 33.56], [-16.33, -9.84, 31.74], [-12.98, -9.84, 31.76]], "relaxed_positions_A": [[-14.07, -12.17, 7.91], [-12.06, -8.79, 8.47], [-12.05, -1.55, 9.22], [-14.08, -5.15, 9.17], [-12.07, -11.18, 9.76], [-14.08, -8.05, 10.35], [-2.0, -1.14, 10.96], [-12.06, -4.76, 10.95], [-14.07, -10.43, 11.65], [-12.06, -7.06, 12.24], [-2.01, -3.83, 13.56], [-12.06, -0.46, 14.2], [-14.08, -6.16, 14.8], [-12.06, -9.83, 14.95], [-12.06, -2.9, 15.48], [-12.06, -12.61, 16.05], [-12.06, -5.69, 16.59], [-14.08, -9.36, 16.74], [-2.01, -2.17, 17.33], [-14.08, -11.69, 17.97], [-12.06, -8.46, 19.24], [-14.08, -5.09, 19.89], [-12.06, -10.79, 20.48], [-12.06, -1.57, 20.63], [-14.08, -7.53, 21.16], [-12.06, -4.36, 21.73], [-14.08, -10.32, 22.27], [-2.01, -1.1, 22.42], [-12.06, -6.8, 23.01], [-2.01, -3.43, 23.66], [-12.1, -0.23, 24.98], [-12.13, -9.74, 25.59], [-12.07, -2.54, 26.26], [-14.1, -6.25, 26.15], [-12.08, -12.17, 26.9], [-14.04, -9.02, 27.41], [-2.05, -2.08, 28.01], [-12.02, -5.63, 27.77], [-14.12, -11.43, 28.71], [-12.0, -7.83, 29.23], [-10.05, -12.17, 7.91], [-8.04, -8.79, 8.47], [-8.03, -1.55, 9.22], [-10.06, -5.15, 9.17], [-8.04, -11.18, 9.76], [-10.06, -8.05, 10.35], [-10.04, -1.14, 10.96], [-8.04, -4.76, 10.95], [-10.05, -10.43, 11.65], [-8.04, -7.06, 12.24], [-10.05, -3.83, 13.56], [-8.04, -0.46, 14.2], [-10.05, -6.16, 14.8], [-8.04, -9.83, 14.95], [-8.04, -2.9, 15.48], [-8.04, -12.61, 16.05], [-8.04, -5.69, 16.59], [-10.05, -9.36, 16.74], [-10.05, -2.17, 17.33], [-10.05, -11.69, 17.97], [-8.04, -8.46, 19.24], [-10.05, -5.09, 19.89], [-8.04, -10.79, 20.48], [-8.04, -1.57, 20.63], [-10.05, -7.53, 21.16], [-8.04, -4.36, 21.73], [-10.05, -10.32, 22.27], [-10.05, -1.1, 22.42], [-8.04, -6.8, 23.01], [-10.05, -3.43, 23.66], [-8.01, -0.23, 24.98], [-7.98, -9.73, 25.6], [-8.04, -2.54, 26.24], [-10.04, -6.28, 26.06], [-8.02, -12.17, 26.88], [-10.05, -8.95, 27.51], [-10.05, -2.06, 28.05], [-8.09, -5.67, 27.82], [-10.06, -11.36, 28.82], [-8.1, -7.88, 29.23], [-6.03, -12.17, 7.91], [-16.08, -8.79, 8.47], [-4.01, -1.55, 9.22], [-6.04, -5.15, 9.17], [-16.09, -11.18, 9.76], [-6.04, -8.05, 10.35], [-6.02, -1.14, 10.96], [-4.02, -4.76, 10.95], [-6.03, -10.43, 11.65], [-4.02, -7.06, 12.24], [-6.03, -3.83, 13.56], [-4.02, -0.46, 14.2], [-6.03, -6.16, 14.8], [-16.09, -9.83, 14.95], [-4.02, -2.9, 15.48], [-16.09, -12.61, 16.05], [-4.02, -5.69, 16.59], [-6.03, -9.36, 16.74], [-6.03, -2.17, 17.33], [-6.03, -11.69, 17.97], [-4.02, -8.46, 19.24], [-6.03, -5.09, 19.89], [-16.09, -10.79, 20.48], [-4.02, -1.57, 20.63], [-6.03, -7.53, 21.16], [-4.02, -4.36, 21.73], [-6.03, -10.32, 22.27], [-6.03, -1.1, 22.42], [-4.02, -6.8, 23.01], [-6.03, -3.43, 23.66], [-4.02, -0.15, 24.98], [-16.07, -9.71, 25.59], [-4.01, -2.51, 26.18], [-6.02, -6.25, 26.16], [-16.08, -12.15, 26.89], [-6.06, -9.0, 27.45], [-6.0, -2.09, 27.99], [-4.02, -5.62, 27.86], [-5.99, -11.43, 28.72], [-4.01, -7.75, 29.42], [-4.13, -1.18, 52.28], [-0.8, -1.19, 52.54], [-7.02, -12.01, 50.66], [-9.88, -11.88, 50.47], [-4.15, -1.38, 48.17], [-0.84, -1.21, 48.26], [-7.01, -12.22, 46.2], [-9.92, -11.94, 46.2], [-3.99, -1.48, 44.11], [-0.87, -1.2, 44.11], [-7.01, -12.22, 42.02], [-9.92, -11.94, 42.02], [-3.99, -1.48, 39.93], [-0.87, -1.2, 39.93], [-7.01, -12.22, 37.83], [-9.92, -11.94, 37.84], [-4.14, -1.42, 35.79], [-0.87, -1.23, 35.82], [-7.09, -12.09, 33.56], [-9.95, -11.9, 33.58], [-4.22, -1.16, 31.75], [-0.87, -1.15, 31.58], [-10.16, -1.18, 52.28], [-6.84, -1.19, 52.54], [-13.06, -12.01, 50.66], [-15.92, -11.88, 50.47], [-10.18, -1.38, 48.17], [-6.87, -1.21, 48.26], [-13.04, -12.22, 46.2], [-15.95, -11.94, 46.2], [-10.03, -1.48, 44.11], [-6.91, -1.2, 44.11], [-13.04, -12.22, 42.02], [-15.95, -11.94, 42.02], [-10.03, -1.48, 39.93], [-6.91, -1.2, 39.93], [-13.04, -12.22, 37.83], [-15.95, -11.94, 37.84], [-10.19, -1.4, 35.85], [-6.89, -1.24, 35.81], [-13.12, -12.11, 33.57], [-15.98, -11.93, 33.63], [-10.25, -1.16, 31.74], [-6.91, -1.15, 31.59], [-4.13, -5.47, 52.28], [-12.87, -5.48, 52.54], [-13.06, -3.42, 50.66], [-3.85, -3.29, 50.47], [-4.15, -5.67, 48.17], [-12.91, -5.5, 48.26], [-13.04, -3.63, 46.2], [-3.89, -3.35, 46.2], [-3.99, -5.78, 44.11], [-12.94, -5.5, 44.11], [-13.04, -3.63, 42.02], [-3.89, -3.35, 42.02], [-3.99, -5.78, 39.93], [-12.94, -5.5, 39.93], [-13.04, -3.63, 37.83], [-3.89, -3.35, 37.84], [-4.17, -5.65, 35.87], [-12.93, -5.48, 35.76], [-13.13, -3.36, 33.48], [-3.92, -3.23, 33.59], [-4.2, -5.72, 31.55], [-13.01, -5.35, 31.6], [-10.16, -5.47, 52.28], [-6.84, -5.48, 52.54], [-7.02, -3.42, 50.66], [-9.88, -3.29, 50.47], [-10.18, -5.67, 48.17], [-6.87, -5.5, 48.26], [-7.01, -3.63, 46.2], [-9.92, -3.35, 46.2], [-10.03, -5.78, 44.11], [-6.91, -5.5, 44.11], [-7.01, -3.63, 42.02], [-9.92, -3.35, 42.02], [-10.03, -5.78, 39.93], [-6.91, -5.5, 39.93], [-7.01, -3.63, 37.83], [-9.92, -3.35, 37.84], [-10.2, -5.68, 35.84], [-6.89, -5.47, 35.77], [-7.03, -3.4, 33.43], [-9.93, -3.28, 33.53], [-10.32, -5.47, 31.66], [-6.9, -5.42, 31.54], [-10.16, -9.77, 52.28], [-6.84, -9.78, 52.54], [-7.02, -7.72, 50.66], [-9.88, -7.58, 50.47], [-10.18, -9.96, 48.17], [-6.87, -9.8, 48.26], [-7.01, -7.92, 46.2], [-9.92, -7.64, 46.2], [-10.03, -10.07, 44.11], [-6.91, -9.79, 44.11], [-7.01, -7.92, 42.02], [-9.92, -7.64, 42.02], [-10.03, -10.07, 39.93], [-6.91, -9.79, 39.93], [-7.01, -7.92, 37.83], [-9.92, -7.64, 37.84], [-10.19, -9.96, 35.89], [-6.9, -9.78, 35.77], [-7.12, -7.64, 33.51], [-9.98, -7.52, 33.55], [-10.29, -9.82, 31.72], [-6.97, -9.82, 31.8], [-16.2, -9.77, 52.28], [-12.87, -9.78, 52.54], [-13.06, -7.72, 50.66], [-3.85, -7.58, 50.47], [-16.21, -9.96, 48.17], [-12.91, -9.8, 48.26], [-13.04, -7.92, 46.2], [-3.89, -7.64, 46.2], [-16.06, -10.07, 44.11], [-12.94, -9.79, 44.11], [-13.04, -7.92, 42.02], [-3.89, -7.64, 42.02], [-16.06, -10.07, 39.93], [-12.94, -9.79, 39.93], [-13.04, -7.92, 37.83], [-3.89, -7.64, 37.84], [-16.24, -9.97, 35.88], [-12.93, -9.77, 35.77], [-13.12, -7.7, 33.51], [-3.93, -7.63, 33.55], [-16.35, -9.82, 31.8], [-12.98, -9.85, 31.76]], "largest_force_eV_per_A": 0.017}, "notes_on_the_results": {"warnings": ["The comparison with measurements had no search of the whole zone, and took every spin–orbit shift from r²SCAN, so it doesn't test how the edges of As₂Te₃ and GeTe are found here."]}, "run_times": ["structure search with the learned potential PET-MAD and D3 (252 atoms): 426 s on 16 vCPUs (AMD EPYC).", "r²SCAN+rVV10 potentials and edges of a bulk crystal in our DFT code, 2 runs (2 to 10 atoms): 6 to 11 s each on 16 vCPUs (AMD EPYC).", "HSE06 band edges of a bulk crystal in our DFT code, 2 runs (2 to 10 atoms): 11 to 19 s each on 16 vCPUs (AMD EPYC).", "r²SCAN+rVV10 relaxation of a slab in our DFT code (252 atoms): 689 s on 60 vCPUs (Intel Xeon).", "r²SCAN+rVV10 single point of a slab in our DFT code (252 atoms): 221 s on 60 vCPUs (Intel Xeon).", "r²SCAN+rVV10 relaxation of a slab in our DFT code, 2 runs (120 to 132 atoms): 323 to 401 s each on 16 vCPUs (AMD EPYC, Intel Xeon).", "r²SCAN+rVV10 single point of a slab in our DFT code, 2 runs (120 to 132 atoms): 104 to 161 s each on 16 vCPUs (AMD EPYC, Intel Xeon).", "r²SCAN+rVV10 relaxation of a slab in our DFT code, with no result as it stopped with an error, 2 runs: 352 to 413 s each on 16 vCPUs (Intel Xeon).", "r²SCAN+rVV10 single point of a slab in our DFT code, with no result as it stopped with an error, 2 runs: 296 to 307 s each on 16 vCPUs (AMD EPYC, Intel Xeon).", "HSE06 band edges of As₂Te₃, at listed points and over the zone, in our DFT code (10 atoms): 22 s on 16 vCPUs (AMD EPYC).", "HSE06 band edges of As₂Te₃ over the zone, without and with spin–orbit coupling, each started from r²SCAN, in our DFT code (10 atoms): 510 s on 16 vCPUs (Intel Xeon).", "HSE06 band edges of GeTe, at listed points and over the zone, in our DFT code (2 atoms): 11 s on 16 vCPUs (AMD EPYC).", "HSE06 band edges of GeTe over the zone, without and with spin–orbit coupling, each started from r²SCAN, in our DFT code (2 atoms): 110 s on 16 vCPUs (Intel Xeon)."]}